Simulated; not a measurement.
{"property": "binding of a point defect to a dislocation", "host": "Zr", "host_structure": "hcp", "dislocation": "prismatic ⟨a⟩ edge dislocation", "burgers_vector": "1/3⟨11-20⟩, 3.18 Å long", "line": "[0001]", "glide_plane": "{1-100}", "defect": "interstitial N", "series": ["Interstitials at the prismatic ⟨a⟩ edge dislocation in Zr, by defect", "Interstitial N at the dislocations of Zr, by dislocation", "Interstitial N at the prismatic ⟨a⟩ edge dislocation in hcp elements, by host"], "definition": "The defect's energy in the perfect crystal less that at its best place found at the core, each over the same cell without it, so that a positive value means attraction. The defect is defined by the atoms added and removed, and may take any shape.", "cell": "A periodic cell of 648 atoms, 10.2 Å long along the line, has two straight dislocations of opposite sign. Each lies 25 Å from the nearest other, and the cell was strained to cancel its mean normal stresses across the line, which leaves shear stresses of up to 0.1 GPa. Like dislocations repeat every 43 Å on a glide plane, which makes a split or spread core narrower than a lone one. One dislocation takes the defect.", "method": "Plane-wave PAW DFT in our DFT code, at 0 K, with no vibrations or spin–orbit coupling. Every run has a cutoff of 330 eV (the middle of its fade, and below the program's default for many elements) and Gaussian smearing of 0.25 eV. PBEsol relaxed the structures, at its own lattice. The values in r²SCAN and RPBE are single points on those, scaled to each one's own volume. Each supercell's energy follows our DFT code's search for lower electronic states, magnetic ones included. The reference is a perfect supercell of 256 atoms with the same length along the line. Forces are under 0.02 eV/Å, with the atoms over 13 Å across the line from the defect held, on a 1×1×2 k-mesh that is shifted by a quarter step. Half-shifted meshes of 2×2×6 and 3×3×6 in the two cells, run from the same moments with no new search, change PBEsol's binding by +0.01 eV, which is added to each method's value. They also decide between places within 0.08 eV.", "search": "At the core the learned potential PET-MAD made 72 relaxations, from unlike hollows and other places and from random leaps. DFT relaxed 4 structures: the lowest of those. The perfect crystal was searched likewise, with 1 in DFT.", "known_errors": "This kind of calculation narrowly missed its check against measurements. r²SCAN gave 9 of 13 bindings within a factor of 1.5 (median error 18%), while H in Al, N in Fe, O in Ta and Ag in Al were 36 to 70% too weak. Differences between like cases had 13 of 16 signs right, but a median error of 53%, where 50% was allowed. That covers only the hosts Al, Fe, Ni, Cu, Ag, Ta and W. In a test with embedded-atom potentials, this cell bound a vacancy 27% more strongly in Mg and 57% more strongly in Zr than a cell over twice as wide. In 5 DFT repeats, a line at least half as long again changed the binding by 0.015 eV (3%) on average. In 11 random cases, a search twice as wide and from another seed changed none by over 0.03 eV (3%). On nine bindings in Al, Cu, Mo and W, eight of them in smaller cells, r²SCAN in VASP differed by 0.012 eV (2%) on average, and by at most 0.035 eV (9%). On 27 in Al, Nb and Ta it differed by 0.029 eV (4%) on average, and most for Fe, whose moments differed too: by 0.12 eV (14%) in Ta, and by 0.23 eV in Nb, where our DFT code found no binding. In 58 tests of r²SCAN, PBEsol and RPBE on small cells, these settings gave forces within 0.5% of those at 600 eV with the default cores.", "binding_energy_eV": {"PBEsol": 0.11, "r²SCAN": 0.11, "RPBE": 0.11}, "agreement": "All find attraction. They span 0.00 eV, or 0% of their mean size.", "by_place": {"about": "PBEsol's binding at each unlike place that it relaxed, on the relaxations' mesh, plus the finer meshes' change of the best place's binding. So the other rows can be 0.1 eV off.", "columns": ["x from the core's middle (Å)", "y", "the clean site's volume (% over the crystal's)", "nearest atoms", "binding (eV)"], "rows": [[-2.2, 3.4, 3.5, "6 Zr at 2.20–2.25 Å", 0.11], [-7.6, 0.8, 2.0, "6 Zr at 2.19–2.29 Å", -0.13], [1.0, 1.3, 3.7, "6 Zr at 2.17–2.34 Å", -0.18]]}, "structures_in_PBEsol": {"about": "Of the main states. Atoms are given in Å from the guest, with z along the line, and at the core y normal to {1-100}. The crystal's nearest neighbours are 3.17 Å apart. An interstitial's clean site is the six nearest atoms of the clean cell. A Löwdin charge depends on its basis, and suits only a comparison of the two places.", "clean_core": {"atoms_unlike_the_crystal's_by_common_neighbour_analysis_in_5.12_ang_of_line": {"other": 16}}, "at_the_core": {"ang_from_the_core's_middle": 4.0, "side": "away from the extra half-plane (stretched)", "clean_site's_Voronoi_volume_percent_over_the_crystal's": 3.5, "nearest_atoms": "6 Zr at 2.20–2.25 Å", "host_atoms_that_moved_over_0.3_bonds": 0, "Lowdin_charge_e": -0.64, "moment_added_to_the_cell_muB": 0.0, "atoms": ["N 0.00 0.00 0.00", "Zr 0.02 -1.84 -1.21", "Zr -1.66 -0.77 1.28", "Zr 1.66 -0.76 1.29", "Zr 0.00 1.85 1.27", "Zr 1.60 0.95 -1.27", "Zr -1.60 0.95 -1.27", "Zr -0.01 3.72 -1.30", "Zr -3.33 -1.82 -1.26", "Zr -1.24 -3.61 1.28", "Zr -3.33 1.87 1.28", "Zr 3.34 -1.88 -1.25", "Zr 3.34 1.86 1.28", "Zr 1.71 -3.60 1.28", "Zr 1.68 -0.75 -3.82", "Zr -1.67 -0.76 -3.84", "Zr -0.01 1.89 -3.85", "Zr -1.66 0.97 3.84", "Zr 1.67 0.96 3.84", "Zr 0.03 -1.88 3.87"]}, "in_the_perfect_crystal": {"nearest_atoms": "6 Zr at 2.22 Å", "host_atoms_that_moved_over_0.3_bonds": 0, "Lowdin_charge_e": -0.62, "moment_added_to_the_cell_muB": 0.0, "atoms": ["N 0.00 0.00 0.00", "Zr 0.00 -1.82 -1.27", "Zr -1.58 0.91 -1.28", "Zr 1.58 -0.91 1.28", "Zr 1.57 0.91 -1.28", "Zr 0.00 1.82 1.28", "Zr -1.57 -0.91 1.28", "Zr 3.20 -1.85 -1.29", "Zr 0.00 -3.70 1.29", "Zr -3.21 -1.85 -1.29", "Zr 3.21 1.85 1.29", "Zr -3.21 1.85 1.29", "Zr 0.00 3.70 -1.29", "Zr -1.60 -0.92 -3.84", "Zr 1.60 -0.92 -3.84", "Zr 1.60 0.93 3.84", "Zr -1.60 0.93 3.84", "Zr 0.00 1.85 -3.84", "Zr 0.00 -1.85 3.84"]}}, "run_times": ["PBEsol relaxation of the host alone in the dipole's cell, with a search for lower electronic states, in our DFT code (648 atoms): 279 s on one H100.", "a search of a defect's sites and shapes, with the learned potential PET-MAD, 2 runs (256 to 648 atoms): 164 to 243 s each on 16 vCPUs (AMD EPYC).", "PBEsol relaxation of the defect in the dipole's cell, with a search for lower electronic states, in our DFT code, 4 runs (649 atoms): 208 to 217 s each on one H100.", "PBEsol single point of the host alone in the dipole's cell, on a finer mesh, in our DFT code (648 atoms): 116 s on one H100.", "PBEsol single point of the defect in the dipole's cell, on a finer mesh, in our DFT code (649 atoms): 134 s on one H100.", "r²SCAN single point of the defect in the dipole's cell, with a search for lower electronic states, in our DFT code (649 atoms): 432 s on one H100.", "r²SCAN single point of the host alone in the dipole's cell, with a search for lower electronic states, in our DFT code (648 atoms): 447 s on one H100.", "RPBE single point of the defect in the dipole's cell, with a search for lower electronic states, in our DFT code (649 atoms): 202 s on one H100.", "RPBE single point of the host alone in the dipole's cell, with a search for lower electronic states, in our DFT code (648 atoms): 210 s on one H100.", "PBEsol relaxation of the host alone in the perfect supercell, with a search for lower electronic states, in our DFT code (256 atoms): 39 s on one H100.", "PBEsol relaxation of the defect in the perfect supercell, with a search for lower electronic states, in our DFT code (257 atoms): 41 s on one H100.", "PBEsol single point of the host alone in the perfect supercell, on a finer mesh, in our DFT code (256 atoms): 26 s on one H100.", "PBEsol single point of the defect in the perfect supercell, on a finer mesh, in our DFT code (257 atoms): 31 s on one H100.", "r²SCAN single point of the defect in the perfect supercell, with a search for lower electronic states, in our DFT code (257 atoms): 66 s on one H100.", "r²SCAN single point of the host alone in the perfect supercell, with a search for lower electronic states, in our DFT code (256 atoms): 64 s on one H100.", "RPBE single point of the defect in the perfect supercell, with a search for lower electronic states, in our DFT code (257 atoms): 38 s on one H100.", "RPBE single point of the host alone in the perfect supercell, with a search for lower electronic states, in our DFT code (256 atoms): 40 s on one H100."]}